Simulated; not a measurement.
{"material": "P3₁21 Se(10-10) on P6₃/mmc LiNbO₂(0001)", "family": "junctions of semiconductors and insulators", "design": {"substrate": "LiNbO2", "film": "Se", "fit": 1}, "method": "One abrupt interface between two stoichiometric slabs in vacuum, at 0 K, with the film strained to the substrate. Indices are on the axes of each space group's standard setting. Each crystal was relaxed beforehand in r²SCAN+rVV10 in VASP. The learned potential PET-MAD ranked its faces and endings, and with D3 chose the arrangement, and but for magnetic metals and some other magnets set the film's thinning and inner displacements and each slab's far face, which DFT holds as they are. r²SCAN+rVV10 in our DFT code (PAW, 480 eV, dipole correction) relaxed up to 6 Å on each side of the interface, and the same atoms of each slab alone, for up to three pairs of endings. The values are those of the pair with the highest work of separation less the cost of its two cuts, which is the potential's less what the bare slabs gain in DFT. Band edges are those of the unstrained bulk crystals in HSE06, plus any spin–orbit shift from r²SCAN in VASP, lined up by the atoms' potentials in each slab's middle, and followed to the interface along any field there.", "check_against_measurements": {"summary": "The valence offsets were compared with published measurements on 103 pairs, whatever face was measured, and the conduction offsets on 40, many of them derived from measured gaps. They were 0.91 and 0.93 eV off (root mean square). Half of the valence offsets were within 0.38 eV, but 19 missed by over 1 eV, and the worst by 3.9 eV. Sorted afterwards, those with a face that is said to be made neutral by a partly filled plane, or with a warning of a field, did no better than predicting no change, and those with a gap of over 6 eV were about 1.2 eV off. The work and the dipole are unchecked. About a fifth of the library was added after this comparison: most of its magnets, ordered alloys and semimetals, every crystal of over 24 atoms, and those with Pr, Nd or a noble gas.", "properties": {"valence offset": {"bar": "missed, with a mean error in a change of 0.92 eV, against a bar of 0.35 and 1.76 for predicting no change", "least_change_taken_as_resolved": "0.95 eV"}, "conduction offset": {"bar": "missed, with a mean error in a change of 0.70 eV, against a bar of 0.35 and 1.42 for predicting no change", "least_change_taken_as_resolved": "0.95 eV"}}}, "warnings": ["Nothing tests how far the two crystals would react in time, or whether this interface could be grown. Other faces, endings or oxygen contents can give very different values."], "caution": "Some of these results are doubtful; see the notes after them.", "substrate": {"formula": "LiNbO2", "space_group": "P6_3/mmc", "lattice_lengths_A": [2.896, 2.896, 10.366], "face": "(0001)", "cells_in_the_ending": 2, "outer_planes_before_relaxing": "Li, O₂ at 1.3 Å, Nb₂ at 2.6 Å", "on_the_relaxed_bare_face": "each element's outermost atom lies at a depth of 0.0 Å for Li, 0.9 Å for O and 2.2 Å for Nb", "hse06_gap_eV": 2.36, "r2scan_rvv10_gap_without_spin_orbit_coupling_eV": 1.85, "spin_orbit_coupling_included": true, "bare_ionisation_energy_eV": 1.78, "bare_electron_affinity_eV": -0.58}, "film": {"formula": "Se", "space_group": "P3_121", "lattice_lengths_A": [4.312, 4.312, 5.031], "face": "(10-10)", "cells_in_the_ending": 1, "outer_planes_before_relaxing": "Se, Se at 0.9 Å, Se at 1.7 Å", "note": "The lattice lengths are the unstrained crystal's, and the bare levels the strained film's.", "hse06_gap_eV": 1.57, "r2scan_rvv10_gap_without_spin_orbit_coupling_eV": 1.09, "spin_orbit_coupling_included": true, "bare_ionisation_energy_eV": 5.43, "bare_electron_affinity_eV": 3.86}, "fit": "2 cells of Se(10-10) on 6 of LiNbO₂(0001), with [0001] along [01-10], in 43.6 Å² and 132 atoms; the film is strained by +0.8% and −0.3% in the plane and +0.1% along its normal", "values": {"valence_offset_eV": -0.78, "conduction_offset_eV": -1.57, "work_of_separation_J_per_m2": 0.67, "shortest_distance_across_A": 2.64, "interface_dipole_eV": 2.87, "alignment": "staggered (type II), with the lower conduction edge in Se and the higher valence edge in LiNbO₂"}, "standard_errors": {}, "definitions": {"valence_offset_eV": "The film's valence edge less the substrate's.", "conduction_offset_eV": "The film's conduction edge less the substrate's.", "work_of_separation_J_per_m2": "The energy to part the interface into two relaxed slabs, with the film still strained.", "shortest_distance_across_A": "The shortest distance between an atom of the substrate and one of the film.", "interface_dipole_eV": "How far joining raises the film's levels against the substrate's, from where a common vacuum level puts them."}, "search": ["the learned potential PET-MAD, with D3's dispersion, relaxed 32 placings, and has a work of separation of 1.09 J/m² for this one", "LiNbO₂(0001) is made neutral by a partly filled outer plane, and ends, before relaxing and in 2 cells of its face, in Li, O₂ at 1.3 Å, Nb₂ at 2.6 Å", "Se ends, before relaxing and in one cell of its face, in Se, Se at 0.9 Å, Se at 1.7 Å", "Se is chiral, and the search may have laid it in either hand"], "other_endings": [], "bonding": "shortest distance across 2.64 Å (Se–Li, the film's atom first); contacts within 1.17 times their covalent radii and 0.7 Å of both atoms' shortest: Se–Li 6.9 per nm² at 2.64–2.73 Å", "structure": {"cell_A": [[-4.344, -2.508, 0.0], [4.344, -7.524, 0.0], [0.0, 0.0, 56.0]], "symbols": "Li O O Nb Nb O O Li Li O O Nb Nb O O Li Li O O Nb Nb O O Li Li O O Nb Nb O O Li Li O O Nb Nb O O Li Li O O Nb Nb O O Li Li O O Nb Nb O O Li Li O O Nb Nb O O Li Li O O Nb Nb O O Li Li O O Nb Nb O O Li Li O O Nb Nb O O Li Li O O Nb Nb O O Li Se Se Se Se Se Se Se Se Se Se Se Se Se Se Se Se Se Se Se Se Se Se Se Se Se Se Se Se Se Se Se Se Se Se Se Se", "substrate_atoms": 96, "positions_from_the_learned_potential_A": [[-1.4, -7.5, 6.86], [1.48, -4.16, 7.69], [-0.02, -6.7, 7.76], [-0.01, -3.35, 9.01], [-1.44, -5.85, 9.08], [1.44, -4.19, 10.35], [0.02, -6.68, 10.39], [2.9, -5.02, 11.63], [0.01, -5.01, 11.62], [0.0, -3.34, 12.89], [-1.45, -5.85, 12.89], [1.45, -4.18, 14.22], [0.0, -6.69, 14.22], [0.0, -3.34, 15.54], [-1.45, -5.85, 15.54], [-1.45, -7.52, 16.81], [0.0, -5.02, 16.81], [1.45, -4.18, 18.07], [0.0, -6.69, 18.07], [0.0, -3.34, 19.4], [-1.45, -5.85, 19.4], [1.45, -4.18, 20.72], [0.0, -6.69, 20.72], [2.89, -5.02, 22.01], [0.01, -5.01, 22.0], [0.01, -3.34, 23.25], [-1.46, -5.86, 23.23], [1.45, -4.17, 24.6], [-0.01, -6.69, 24.55], [-0.05, -3.36, 25.87], [-1.42, -5.83, 25.82], [-0.03, -4.96, 27.01], [-2.85, -4.99, 6.86], [0.03, -1.66, 7.69], [-1.47, -4.19, 7.76], [-1.46, -0.84, 9.01], [-2.88, -3.34, 9.08], [-0.01, -1.68, 10.35], [-1.43, -4.17, 10.39], [1.45, -2.51, 11.63], [-1.44, -2.5, 11.62], [-1.45, -0.84, 12.89], [-2.9, -3.34, 12.89], [0.0, -1.67, 14.22], [-1.45, -4.18, 14.22], [-1.45, -0.84, 15.54], [-2.9, -3.34, 15.54], [1.45, -2.51, 16.81], [-1.45, -2.51, 16.81], [0.0, -1.67, 18.07], [-1.45, -4.18, 18.07], [-1.45, -0.84, 19.4], [-2.9, -3.34, 19.4], [0.0, -1.67, 20.72], [-1.45, -4.18, 20.72], [1.44, -2.51, 22.0], [-1.44, -2.5, 22.0], [2.9, -8.35, 23.25], [-2.92, -3.35, 23.22], [-0.0, -1.67, 24.59], [-1.46, -4.18, 24.54], [-1.5, -0.87, 25.87], [-2.88, -3.33, 25.82], [-1.51, -2.62, 27.03], [-4.3, -2.49, 6.86], [2.93, -6.67, 7.69], [-2.92, -1.68, 7.76], [1.44, -5.86, 9.01], [0.01, -8.36, 9.08], [2.88, -6.7, 10.35], [-2.88, -1.66, 10.39], [0.0, -0.01, 11.63], [1.46, -7.52, 11.62], [1.45, -5.85, 12.89], [0.0, -8.36, 12.89], [2.9, -6.69, 14.22], [1.45, -9.2, 14.22], [1.45, -5.85, 15.54], [0.0, -8.36, 15.54], [0.0, 0.0, 16.81], [1.45, -7.52, 16.81], [2.9, -6.69, 18.07], [1.45, -9.2, 18.07], [1.45, -5.85, 19.4], [0.0, -8.36, 19.4], [2.9, -6.69, 20.72], [1.45, -9.2, 20.72], [4.33, -7.53, 22.0], [1.45, -7.52, 22.0], [1.46, -5.84, 23.26], [-0.02, -8.36, 23.23], [2.9, -6.68, 24.59], [1.43, -9.2, 24.54], [1.41, -5.87, 25.89], [0.03, -8.34, 25.82], [1.5, -7.47, 27.02], [-0.7, -2.43, 49.14], [-2.88, -2.05, 48.36], [0.75, -1.61, 47.44], [2.5, -8.12, 45.28], [-1.86, -3.94, 44.44], [3.96, -7.3, 43.58], [-0.75, -2.49, 41.55], [-2.94, -2.06, 40.7], [0.7, -1.66, 39.84], [2.51, -8.13, 37.81], [-1.86, -3.94, 36.96], [3.96, -7.3, 36.11], [-0.75, -2.49, 34.07], [-2.91, -2.06, 33.16], [0.74, -1.69, 32.4], [2.7, -8.43, 30.29], [-1.69, -4.33, 29.24], [4.03, -7.48, 28.56], [1.47, -6.19, 49.14], [-0.71, -5.81, 48.36], [2.92, -5.38, 47.44], [0.33, -4.36, 45.28], [0.32, -7.71, 44.44], [1.79, -3.54, 43.58], [1.43, -6.25, 41.55], [-0.77, -5.83, 40.7], [2.88, -5.42, 39.84], [0.34, -4.37, 37.81], [0.32, -7.71, 36.96], [1.79, -3.54, 36.11], [1.43, -6.25, 34.07], [-0.76, -5.79, 33.21], [2.86, -5.4, 32.39], [0.45, -4.66, 30.35], [0.5, -7.93, 29.44], [1.95, -4.03, 28.64]], "relaxed_positions_A": [[-1.4, -7.5, 6.86], [1.48, -4.16, 7.69], [-0.02, -6.7, 7.76], [-0.01, -3.35, 9.01], [-1.44, -5.85, 9.08], [1.44, -4.19, 10.35], [0.02, -6.68, 10.39], [2.9, -5.02, 11.63], [0.01, -5.01, 11.62], [0.0, -3.34, 12.89], [-1.45, -5.85, 12.89], [1.45, -4.18, 14.22], [0.0, -6.69, 14.22], [0.0, -3.34, 15.54], [-1.45, -5.85, 15.54], [-1.45, -7.52, 16.81], [0.0, -5.02, 16.81], [1.45, -4.18, 18.07], [0.0, -6.69, 18.07], [0.0, -3.34, 19.4], [-1.45, -5.85, 19.4], [1.45, -4.18, 20.72], [0.0, -6.69, 20.72], [2.89, -5.02, 22.0], [0.01, -5.01, 21.99], [0.01, -3.34, 23.27], [-1.45, -5.86, 23.26], [1.46, -4.18, 24.61], [-0.0, -6.69, 24.56], [-0.04, -3.36, 25.88], [-1.4, -5.83, 25.83], [-0.03, -4.97, 27.02], [-2.85, -4.99, 6.86], [0.03, -1.66, 7.69], [-1.47, -4.19, 7.76], [-1.46, -0.84, 9.01], [-2.88, -3.34, 9.08], [-0.01, -1.68, 10.35], [-1.43, -4.17, 10.39], [1.45, -2.51, 11.63], [-1.44, -2.5, 11.62], [-1.45, -0.84, 12.89], [-2.9, -3.34, 12.89], [0.0, -1.67, 14.22], [-1.45, -4.18, 14.22], [-1.45, -0.84, 15.54], [-2.9, -3.34, 15.54], [1.45, -2.51, 16.81], [-1.45, -2.51, 16.81], [0.0, -1.67, 18.07], [-1.45, -4.18, 18.07], [-1.45, -0.84, 19.4], [-2.9, -3.34, 19.4], [0.0, -1.67, 20.72], [-1.45, -4.18, 20.72], [1.44, -2.51, 22.0], [-1.44, -2.5, 21.99], [2.91, -8.36, 23.28], [-2.91, -3.35, 23.26], [0.01, -1.67, 24.61], [-1.45, -4.19, 24.56], [-1.49, -0.87, 25.9], [-2.86, -3.33, 25.83], [-1.46, -2.59, 27.0], [-4.3, -2.49, 6.86], [2.93, -6.67, 7.69], [-2.92, -1.68, 7.76], [1.44, -5.86, 9.01], [0.01, -8.36, 9.08], [2.88, -6.7, 10.35], [-2.88, -1.66, 10.39], [0.0, -0.01, 11.63], [1.46, -7.52, 11.62], [1.45, -5.85, 12.89], [0.0, -8.36, 12.89], [2.9, -6.69, 14.22], [1.45, -9.2, 14.22], [1.45, -5.85, 15.54], [0.0, -8.36, 15.54], [0.0, 0.0, 16.81], [1.45, -7.52, 16.81], [2.9, -6.69, 18.07], [1.45, -9.2, 18.07], [1.45, -5.85, 19.4], [0.0, -8.36, 19.4], [2.9, -6.69, 20.72], [1.45, -9.2, 20.72], [4.34, -7.53, 22.0], [1.46, -7.52, 21.99], [1.46, -5.85, 23.28], [-0.0, -8.37, 23.26], [2.91, -6.68, 24.61], [1.45, -9.2, 24.57], [1.41, -5.87, 25.89], [0.04, -8.34, 25.84], [1.48, -7.46, 27.0], [-0.64, -2.58, 49.09], [-2.82, -2.2, 48.31], [0.81, -1.76, 47.39], [2.56, -8.27, 45.22], [-1.79, -4.09, 44.39], [4.02, -7.45, 43.53], [-0.68, -2.64, 41.5], [-2.88, -2.21, 40.65], [0.77, -1.81, 39.79], [2.57, -8.28, 37.76], [-1.79, -4.09, 36.91], [4.02, -7.45, 36.05], [-0.68, -2.64, 34.02], [-2.87, -2.2, 33.17], [0.77, -1.81, 32.31], [2.57, -8.18, 30.38], [-1.67, -3.97, 29.32], [3.98, -7.37, 28.68], [1.54, -6.34, 49.09], [-0.65, -5.96, 48.31], [2.98, -5.53, 47.39], [0.39, -4.51, 45.22], [0.38, -7.86, 44.39], [1.85, -3.69, 43.53], [1.49, -6.4, 41.5], [-0.71, -5.98, 40.65], [2.94, -5.57, 39.79], [0.4, -4.52, 37.76], [0.38, -7.86, 36.91], [1.85, -3.69, 36.05], [1.49, -6.4, 34.02], [-0.71, -5.93, 33.23], [2.91, -5.51, 32.33], [0.38, -4.49, 30.29], [0.36, -7.71, 29.48], [1.9, -4.13, 28.6]], "largest_force_eV_per_A": 0.042}, "notes_on_the_results": {"warnings": ["Alone, the slab of LiNbO₂ has states deep in its gap, as a face that isn't fully reconstructed does. Its bare levels, the dipole and the work may therefore be far from a real surface's, and so may the line-up where the crystals hardly bond.", "The joined cell has next to no gap in r²SCAN, so the offsets depend on how the states there are filled."]}, "run_times": ["structure search with the learned potential PET-MAD and D3 (132 atoms): 189 s on 16 vCPUs (AMD EPYC).", "r²SCAN+rVV10 potentials and edges of a bulk crystal in our DFT code, 2 runs (3 to 8 atoms): 8 to 14 s each on 16 vCPUs (AMD EPYC, Intel Xeon).", "HSE06 band edges of a bulk crystal in our DFT code, 2 runs (3 to 8 atoms): 5 to 12 s each on 16 vCPUs (AMD EPYC).", "r²SCAN+rVV10 relaxation of a slab in our DFT code, 3 runs (36 to 132 atoms): 83 to 3,692 s each on 16 vCPUs (Intel Xeon).", "r²SCAN+rVV10 single point of a slab in our DFT code, 2 runs (36 to 132 atoms): 31 to 534 s each on 16 vCPUs (Intel Xeon).", "r²SCAN+rVV10 relaxation of a slab in our DFT code (96 atoms): 362 s on 16 vCPUs (AMD EPYC).", "r²SCAN+rVV10 single point of a slab in our DFT code (96 atoms): 158 s on 16 vCPUs (AMD EPYC)."]}